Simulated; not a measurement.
{"material": "F-43m InSb(110) on P6₃/mmc BN(0001)", "family": "junctions of semiconductors and insulators", "design": {"substrate": "BN", "film": "InSb", "fit": 1}, "method": "One abrupt interface between two stoichiometric slabs in vacuum, at 0 K, with the film strained to the substrate. Indices are on the axes of each space group's standard setting. Each crystal was relaxed beforehand in r²SCAN+rVV10 in VASP. The learned potential PET-MAD ranked its faces and endings, and with D3 chose the arrangement, and but for magnetic metals and some other magnets set the film's thinning and inner displacements and each slab's far face, which DFT holds as they are. r²SCAN+rVV10 in our DFT code (PAW, 480 eV, dipole correction) relaxed up to 6 Å on each side of the interface, and the same atoms of each slab alone, for up to three pairs of endings. The values are those of the pair with the highest work of separation less the cost of its two cuts, which is the potential's less what the bare slabs gain in DFT. Band edges are those of the unstrained bulk crystals in HSE06, plus any spin–orbit shift from r²SCAN in VASP, lined up by the atoms' potentials in each slab's middle, and followed to the interface along any field there.", "check_against_measurements": {"summary": "The valence offsets were compared with published measurements on 103 pairs, whatever face was measured, and the conduction offsets on 40, many of them derived from measured gaps. They were 0.91 and 0.93 eV off (root mean square). Half of the valence offsets were within 0.38 eV, but 19 missed by over 1 eV, and the worst by 3.9 eV. Sorted afterwards, those with a face that is said to be made neutral by a partly filled plane, or with a warning of a field, did no better than predicting no change, and those with a gap of over 6 eV were about 1.2 eV off. The work and the dipole are unchecked. About a fifth of the library was added after this comparison: most of its magnets, ordered alloys and semimetals, every crystal of over 24 atoms, and those with Pr, Nd or a noble gas.", "properties": {"valence offset": {"bar": "missed, with a mean error in a change of 0.92 eV, against a bar of 0.35 and 1.76 for predicting no change", "least_change_taken_as_resolved": "0.95 eV"}, "conduction offset": {"bar": "missed, with a mean error in a change of 0.70 eV, against a bar of 0.35 and 1.42 for predicting no change", "least_change_taken_as_resolved": "0.95 eV"}}}, "known_limit": "Our DFT code often warns that a k-mesh, which is shifted off Γ, lacks the crystal's symmetry. For 107 bulk crystals with that warning, the HSE06 gaps were within 0.1 eV of VASP's. Its effect on the slabs is untested.", "warnings": ["Nothing tests how far the two crystals would react in time, or whether this interface could be grown. Other faces, endings or oxygen contents can give very different values."], "caution": "Some of these results are doubtful; see the notes after them.", "substrate": {"formula": "BN", "space_group": "P6_3/mmc", "lattice_lengths_A": [2.502, 2.502, 6.471], "face": "(0001)", "cells_in_the_ending": 1, "outer_planes_before_relaxing": "BN, BN at 3.2 Å", "on_the_relaxed_bare_face": "each element's outermost atom lies at a depth of 0.0 Å for B and 0.0 Å for N", "hse06_gap_eV": 5.52, "r2scan_rvv10_gap_without_spin_orbit_coupling_eV": 4.72, "spin_orbit_coupling_included": false, "bare_ionisation_energy_eV": 6.58, "bare_electron_affinity_eV": 1.07}, "film": {"formula": "InSb", "space_group": "F-43m", "lattice_lengths_A": [6.528, 6.528, 6.528], "face": "(110)", "cells_in_the_ending": 1, "outer_planes_before_relaxing": "InSb, InSb at 2.3 Å", "on_the_relaxed_bare_face": "each element's outermost atom lies at a depth of 0.0 Å for Sb and 0.8 Å for In", "note": "The lattice lengths are the unstrained crystal's, and the bare levels the strained film's.", "hse06_gap_eV": 0.09, "r2scan_rvv10_gap_without_spin_orbit_coupling_eV": 0.09, "spin_orbit_coupling_included": true, "bare_ionisation_energy_eV": 4.57, "bare_electron_affinity_eV": 4.49}, "fit": "2 cells of InSb(110) on 11 of BN(0001), with [001] along [5-4-10], in 59.6 Å² and 172 atoms; the film is strained by +2.7% and −3.6% in the plane and +0.1% along its normal", "values": {"valence_offset_eV": 2.21, "conduction_offset_eV": -3.21, "work_of_separation_J_per_m2": 0.21, "shortest_distance_across_A": 3.6, "interface_dipole_eV": 0.21, "alignment": "straddling (type I), with the lower conduction edge in InSb and the higher valence edge in InSb"}, "standard_errors": {}, "definitions": {"valence_offset_eV": "The film's valence edge less the substrate's.", "conduction_offset_eV": "The film's conduction edge less the substrate's.", "work_of_separation_J_per_m2": "The energy to part the interface into two relaxed slabs, with the film still strained.", "shortest_distance_across_A": "The shortest distance between an atom of the substrate and one of the film.", "interface_dipole_eV": "How far joining raises the film's levels against the substrate's, from where a common vacuum level puts them."}, "search": ["the learned potential PET-MAD, with D3's dispersion, relaxed 32 placings, and has a work of separation of 0.19 J/m² for this one", "BN ends, before relaxing and in one cell of its face, in BN, BN at 3.2 Å", "InSb ends, before relaxing and in one cell of its face, in InSb, InSb at 2.3 Å"], "other_endings": [], "bonding": "shortest distance across 3.60 Å (Sb–B, the film's atom first); contacts within 1.17 times their covalent radii and 0.7 Å of both atoms' shortest: none", "structure": {"cell_A": [[-1.251, 6.501, 0.0], [-8.758, -2.167, 0.0], [0.0, 0.0, 56.0]], "symbols": "B N B N B N B N B N B N B N B N B N B N B N B N B N B N B N B N B N B N B N B N B N B N B N B N B N B N B N B N B N B N B N B N B N B N B N B N B N B N B N B N B N B N B N B N B N B N B N B N B N B N B N B N B N B N B N B N B N B N B N B N B N B N B N B N B N B N In Sb In Sb In Sb In Sb In Sb In Sb In Sb In Sb In Sb In Sb In Sb In Sb In Sb In Sb In Sb In Sb In Sb In Sb In Sb In Sb", "substrate_atoms": 132, "positions_from_the_learned_potential_A": [[-7.49, 1.44, 7.24], [-6.24, 0.72, 7.24], [-6.27, 0.71, 10.57], [-7.52, 1.44, 10.57], [-7.51, 1.44, 13.94], [-6.26, 0.72, 13.94], [-6.26, 0.72, 17.17], [-7.51, 1.44, 17.17], [-7.51, 1.44, 20.53], [-6.25, 0.72, 20.53], [-6.27, 0.72, 23.86], [-7.52, 1.44, 23.88], [-8.74, 3.61, 7.24], [-7.49, 2.89, 7.24], [-7.52, 2.88, 10.57], [-8.77, 3.6, 10.57], [-8.76, 3.61, 13.94], [-7.51, 2.89, 13.94], [-7.51, 2.89, 17.17], [-8.76, 3.61, 17.17], [-8.76, 3.61, 20.53], [-7.51, 2.89, 20.53], [-7.52, 2.88, 23.89], [-8.78, 3.61, 23.9], [-4.99, 1.44, 7.24], [-3.74, 0.72, 7.24], [-3.76, 0.71, 10.57], [-5.01, 1.44, 10.57], [-5.0, 1.44, 13.94], [-3.75, 0.72, 13.94], [-3.75, 0.72, 17.17], [-5.0, 1.44, 17.17], [-5.0, 1.44, 20.53], [-3.75, 0.72, 20.53], [-3.77, 0.72, 23.85], [-5.02, 1.44, 23.85], [-6.24, 3.61, 7.24], [-4.99, 2.89, 7.24], [-5.01, 2.88, 10.57], [-6.27, 3.6, 10.57], [-6.26, 3.61, 13.94], [-5.0, 2.89, 13.94], [-5.0, 2.89, 17.17], [-6.26, 3.61, 17.17], [-6.25, 3.61, 20.53], [-5.0, 2.89, 20.53], [-5.02, 2.88, 23.86], [-6.27, 3.61, 23.89], [-6.24, -0.72, 7.24], [-6.24, 5.06, 7.24], [-6.27, 5.05, 10.57], [-6.27, -0.73, 10.57], [-6.26, -0.72, 13.94], [-6.26, 5.06, 13.94], [-6.26, 5.06, 17.17], [-6.26, -0.72, 17.17], [-6.25, -0.72, 20.53], [-6.25, 5.06, 20.53], [-6.27, 5.05, 23.88], [-6.27, -0.73, 23.86], [-2.49, 1.44, 7.24], [-1.23, 0.72, 7.24], [-1.26, 0.71, 10.57], [-2.51, 1.44, 10.57], [-2.5, 1.44, 13.94], [-1.25, 0.72, 13.94], [-1.25, 0.72, 17.17], [-2.5, 1.44, 17.17], [-2.5, 1.44, 20.53], [-1.25, 0.72, 20.53], [-1.27, 0.72, 23.86], [-2.52, 1.44, 23.84], [-3.74, 3.61, 7.24], [-2.49, 2.89, 7.24], [-2.51, 2.88, 10.57], [-3.76, 3.6, 10.57], [-3.75, 3.61, 13.94], [-2.5, 2.89, 13.94], [-2.5, 2.89, 17.17], [-3.75, 3.61, 17.17], [-3.75, 3.61, 20.53], [-2.5, 2.89, 20.53], [-2.52, 2.88, 23.86], [-3.77, 3.6, 23.87], [-3.74, -0.72, 7.24], [-3.74, 5.06, 7.24], [-3.76, 5.05, 10.57], [-3.76, -0.73, 10.57], [-3.75, -0.72, 13.94], [-3.75, 5.06, 13.94], [-3.75, 5.06, 17.17], [-3.75, -0.72, 17.17], [-3.75, -0.72, 20.53], [-3.75, 5.06, 20.53], [-3.77, 5.05, 23.88], [-3.77, -0.73, 23.86], [-8.74, -0.72, 7.24], [-7.49, -1.44, 7.24], [-7.52, -1.45, 10.57], [-8.77, -0.73, 10.57], [-8.76, -0.72, 13.94], [-7.51, -1.44, 13.94], [-7.51, -1.44, 17.17], [-8.76, -0.72, 17.17], [-8.76, -0.72, 20.53], [-7.51, -1.44, 20.53], [-7.52, -1.45, 23.88], [-8.78, -0.73, 23.86], [-1.23, 3.61, 7.24], [-8.74, 0.72, 7.24], [-8.77, 0.71, 10.57], [-1.26, 3.6, 10.57], [-1.25, 3.61, 13.94], [-8.76, 0.72, 13.94], [-8.76, 0.72, 17.17], [-1.25, 3.61, 17.17], [-1.25, 3.61, 20.53], [-8.76, 0.72, 20.53], [-8.78, 0.72, 23.87], [-1.27, 3.61, 23.88], [-2.49, 5.78, 7.24], [-1.23, 5.06, 7.24], [-1.26, 5.05, 10.57], [-2.51, 5.77, 10.57], [-2.5, 5.78, 13.94], [-1.25, 5.06, 13.94], [-1.25, 5.06, 17.17], [-2.5, 5.78, 17.17], [-2.5, 5.78, 20.53], [-1.25, 5.06, 20.53], [-1.27, 5.05, 23.89], [-2.52, 5.77, 23.89], [-8.69, 4.6, 47.92], [-1.79, 4.86, 48.76], [-1.61, 3.49, 46.26], [-7.8, 0.22, 46.15], [-7.54, -1.44, 43.88], [-1.85, 5.04, 43.88], [-1.6, 3.43, 41.57], [-7.79, 0.17, 41.57], [-7.54, -1.44, 39.26], [-1.85, 5.04, 39.26], [-1.6, 3.43, 36.95], [-7.79, 0.17, 36.95], [-7.54, -1.44, 34.65], [-1.85, 5.04, 34.64], [-1.6, 3.43, 32.34], [-7.79, 0.17, 32.34], [-7.54, -1.36, 29.94], [-1.85, 5.1, 30.07], [-1.5, 2.98, 28.3], [-7.75, -0.01, 27.46], [-4.31, 5.68, 47.92], [-6.17, 3.77, 48.76], [-5.99, 2.41, 46.26], [-3.42, 1.3, 46.15], [-3.16, -0.36, 43.88], [-6.23, 3.96, 43.88], [-5.98, 2.35, 41.57], [-3.42, 1.25, 41.57], [-3.16, -0.36, 39.26], [-6.23, 3.96, 39.26], [-5.98, 2.35, 36.95], [-3.42, 1.25, 36.95], [-3.16, -0.36, 34.65], [-6.23, 3.96, 34.64], [-5.98, 2.35, 32.34], [-3.42, 1.25, 32.34], [-3.16, -0.28, 29.94], [-6.23, 4.02, 30.07], [-5.89, 1.9, 28.3], [-3.37, 1.09, 27.46]], "relaxed_positions_A": [[-7.49, 1.44, 7.24], [-6.24, 0.72, 7.24], [-6.27, 0.71, 10.57], [-7.52, 1.44, 10.57], [-7.51, 1.44, 13.94], [-6.26, 0.72, 13.94], [-6.26, 0.72, 17.17], [-7.51, 1.44, 17.17], [-7.51, 1.44, 20.52], [-6.26, 0.72, 20.52], [-6.27, 0.71, 23.85], [-7.53, 1.44, 23.85], [-8.74, 3.61, 7.24], [-7.49, 2.89, 7.24], [-7.52, 2.88, 10.57], [-8.77, 3.6, 10.57], [-8.76, 3.61, 13.94], [-7.51, 2.89, 13.94], [-7.51, 2.89, 17.17], [-8.76, 3.61, 17.17], [-8.76, 3.61, 20.52], [-7.51, 2.89, 20.52], [-7.53, 2.88, 23.87], [-8.78, 3.61, 23.87], [-4.99, 1.44, 7.24], [-3.74, 0.72, 7.24], [-3.76, 0.71, 10.57], [-5.01, 1.44, 10.57], [-5.0, 1.44, 13.94], [-3.75, 0.72, 13.94], [-3.75, 0.72, 17.17], [-5.0, 1.44, 17.17], [-5.01, 1.44, 20.52], [-3.75, 0.72, 20.52], [-3.77, 0.72, 23.84], [-5.02, 1.44, 23.85], [-6.24, 3.61, 7.24], [-4.99, 2.89, 7.24], [-5.01, 2.88, 10.57], [-6.27, 3.6, 10.57], [-6.26, 3.61, 13.94], [-5.0, 2.89, 13.94], [-5.0, 2.89, 17.17], [-6.26, 3.61, 17.17], [-6.26, 3.61, 20.52], [-5.01, 2.89, 20.52], [-5.02, 2.88, 23.86], [-6.27, 3.61, 23.88], [-6.24, -0.72, 7.24], [-6.24, 5.06, 7.24], [-6.27, 5.05, 10.57], [-6.27, -0.73, 10.57], [-6.26, -0.72, 13.94], [-6.26, 5.06, 13.94], [-6.26, 5.06, 17.17], [-6.26, -0.72, 17.17], [-6.26, -0.72, 20.52], [-6.26, 5.06, 20.52], [-6.27, 5.05, 23.86], [-6.27, -0.73, 23.85], [-2.49, 1.44, 7.24], [-1.23, 0.72, 7.24], [-1.26, 0.71, 10.57], [-2.51, 1.44, 10.57], [-2.5, 1.44, 13.94], [-1.25, 0.72, 13.94], [-1.25, 0.72, 17.17], [-2.5, 1.44, 17.17], [-2.5, 1.44, 20.52], [-1.25, 0.72, 20.52], [-1.27, 0.72, 23.85], [-2.52, 1.44, 23.83], [-3.74, 3.61, 7.24], [-2.49, 2.89, 7.24], [-2.51, 2.88, 10.57], [-3.76, 3.6, 10.57], [-3.75, 3.61, 13.94], [-2.5, 2.89, 13.94], [-2.5, 2.89, 17.17], [-3.75, 3.61, 17.17], [-3.75, 3.61, 20.52], [-2.5, 2.89, 20.52], [-2.52, 2.88, 23.85], [-3.77, 3.61, 23.87], [-3.74, -0.72, 7.24], [-3.74, 5.06, 7.24], [-3.76, 5.05, 10.57], [-3.76, -0.73, 10.57], [-3.75, -0.72, 13.94], [-3.75, 5.06, 13.94], [-3.75, 5.06, 17.17], [-3.75, -0.72, 17.17], [-3.75, -0.72, 20.52], [-3.75, 5.06, 20.52], [-3.77, 5.05, 23.86], [-3.77, -0.73, 23.85], [-8.74, -0.72, 7.24], [-7.49, -1.44, 7.24], [-7.52, -1.45, 10.57], [-8.77, -0.73, 10.57], [-8.76, -0.72, 13.94], [-7.51, -1.44, 13.94], [-7.51, -1.44, 17.17], [-8.76, -0.72, 17.17], [-8.76, -0.72, 20.52], [-7.51, -1.45, 20.52], [-7.52, -1.45, 23.86], [-8.78, -0.73, 23.84], [-1.23, 3.61, 7.24], [-8.74, 0.72, 7.24], [-8.77, 0.71, 10.57], [-1.26, 3.6, 10.57], [-1.25, 3.61, 13.94], [-8.76, 0.72, 13.94], [-8.76, 0.72, 17.17], [-1.25, 3.61, 17.17], [-1.25, 3.61, 20.52], [-8.76, 0.72, 20.52], [-8.78, 0.71, 23.85], [-1.27, 3.6, 23.88], [-2.49, 5.78, 7.24], [-1.23, 5.06, 7.24], [-1.26, 5.05, 10.57], [-2.51, 5.77, 10.57], [-2.5, 5.78, 13.94], [-1.25, 5.06, 13.94], [-1.25, 5.06, 17.17], [-2.5, 5.78, 17.17], [-2.5, 5.78, 20.52], [-1.25, 5.06, 20.52], [-1.27, 5.05, 23.88], [-2.52, 5.77, 23.87], [-8.69, 4.61, 47.89], [-1.79, 4.87, 48.72], [-1.61, 3.5, 46.22], [-7.81, 0.23, 46.12], [-7.55, -1.43, 43.85], [-1.85, 5.05, 43.85], [-1.6, 3.44, 41.54], [-7.8, 0.18, 41.54], [-7.55, -1.43, 39.23], [-1.85, 5.05, 39.23], [-1.6, 3.44, 36.92], [-7.8, 0.18, 36.92], [-7.55, -1.43, 34.61], [-1.85, 5.05, 34.61], [-1.6, 3.44, 32.3], [-7.8, 0.18, 32.3], [-7.55, -1.36, 29.91], [-1.85, 5.1, 30.02], [-1.49, 3.0, 28.21], [-7.72, -0.02, 27.4], [-4.31, 5.69, 47.89], [-6.17, 3.78, 48.72], [-5.99, 2.42, 46.22], [-3.43, 1.31, 46.12], [-3.17, -0.35, 43.85], [-6.23, 3.97, 43.85], [-5.98, 2.36, 41.54], [-3.42, 1.26, 41.54], [-3.17, -0.35, 39.23], [-6.23, 3.97, 39.23], [-5.98, 2.36, 36.92], [-3.42, 1.26, 36.92], [-3.17, -0.35, 34.61], [-6.23, 3.97, 34.61], [-5.98, 2.36, 32.3], [-3.42, 1.26, 32.3], [-3.17, -0.27, 29.91], [-6.23, 4.03, 30.03], [-5.88, 1.91, 28.24], [-3.36, 1.06, 27.41]], "largest_force_eV_per_A": 0.035}, "notes_on_the_results": {"warnings": ["r²SCAN inverts InSb's bands, at least with spin–orbit coupling, so its shifts are those of its p and s levels at Γ, which were told apart once beforehand. Its edges are less sure for that."]}, "run_times": ["structure search with the learned potential PET-MAD and D3 (172 atoms): 721 s on 16 vCPUs (AMD EPYC).", "r²SCAN+rVV10 potentials and edges of a bulk crystal in our DFT code, 2 runs (2 to 4 atoms): 3 to 5 s each on 16 vCPUs (AMD EPYC).", "HSE06 band edges of a bulk crystal in our DFT code, 2 runs (2 to 4 atoms): 4 to 6 s each on 16 vCPUs (AMD EPYC).", "r²SCAN+rVV10 relaxation of a slab in our DFT code, 3 runs (40 to 172 atoms): 37 to 194 s each on 16 vCPUs (AMD EPYC).", "r²SCAN+rVV10 single point of a slab in our DFT code, 3 runs (40 to 172 atoms): 30 to 213 s each on 16 vCPUs (AMD EPYC)."]}